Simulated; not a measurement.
{"formula": "Ba2Mg12Si7", "space_group": "P-6", "property": "band gap", "method": {"name": "HSE06, without phonons or spin–orbit coupling, but for the values that name the coupling", "program": "dft", "known_error": "In our tests on 27 semiconductors to which it gave under 1 eV, HSE06 missed the measured gap by 0.2 eV on average."}, "notes": ["The change that spin–orbit coupling makes to the gap is from HSE06 made self-consistent with it."], "caution": "Some of these results are doubtful; see the notes after them.", "values": {"band_gap_eV": 0.18, "gap_type": "indirect", "valence_top_at": "Γ", "conduction_bottom_at": "H", "least_direct_gap_eV": 0.22, "least_direct_gap_at": "Γ", "band_gap_with_spin_orbit_eV": 0.18, "least_direct_gap_with_spin_orbit_eV": 0.22}, "structure": {"cell": {"a": 11.01, "c": 4.378}, "sites": [["Ba", "1a", 0, 0, 0], ["Ba", "1d", "1/3", "2/3", 0.5], ["Mg", "3j", 0.0935, 0.3891, 0], ["Mg", "3j", 0.3913, 0.2141, 0], ["Mg", "3k", 0.0506, 0.7616, 0.5], ["Mg", "3k", 0.5436, 0.1187, 0.5], ["Si", "1e", "2/3", "1/3", 0], ["Si", "3j", 0.0771, 0.6318, 0], ["Si", "3k", 0.2615, 0.0414, 0.5]], "relaxed_in": "r²SCAN", "starting_structure": "a guess, made by putting other elements into another crystal's structure, and relaxing or resizing it with learned potentials"}, "ground_state": {"method": "r²SCAN", "program": "dft", "energy_above_hull_meV_per_atom": 4, "band_gap_eV": 0.07, "magnetic_order": "none"}, "notes_on_the_results": {"notes": ["In so narrow a gap the coupling may have inverted the bands, which this calculation doesn't check.", "The remaining notes are on the crystal's structure and ground state.", "Learned potentials relaxed some other structures of this formula and put them higher, and DFT didn't calculate them, so one may still be lower."]}, "run_times": {"this_property": ["HSE06 single point with band energies, 3 runs (21 atoms, 54 k-points): from 45 s (bands at 2 k-points) to 60 s (bands at 3 k-points) on 32 vCPUs (AMD EPYC), summing to 2.8 min.", "HSE06 single point with band energies, 2 runs (21 atoms, 20 k-points): 36 s (bands at 4 k-points) and 46 s (bands at 3 k-points) on 16 vCPUs (AMD EPYC).", "r²SCAN+SOC single point with band energies (21 atoms, 54 k-points, with a search for the band edges over many further k-points): 27 s on 16 vCPUs (AMD EPYC).", "HSE06+SOC single point with band energies, 3 runs (21 atoms, 20 k-points): from 91 s (bands at 1 k-point) to 4.8 min (bands at 3 k-points) on 32 vCPUs (AMD EPYC), summing to 10 min.", "Together these used 7.3 vCPU-hours."]}}